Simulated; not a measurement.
{"formula": "Mg3Ni2", "space_group": "R-3", "property": "orbital make-up of the electronic states", "method": {"name": "r²SCAN, with Löwdin's projections of the states", "program": "our DFT code", "known_error": "In our tests on 61 crystals, our DFT code and VASP agreed within 0.05 eV on a centre and 1 point on a share nine times in ten, but another choice of orbitals often changes a share by 10 to 60% of itself, and typically moves a centre by 0.1 eV, or by 0.3 for an early metal's d and 0.7 for a metal's p."}, "notes": ["Our DFT code projects the states on free atoms' orbitals, made orthogonal by Löwdin's method, and our own script averages over energy, so counts and shares are approximate.", "A shell's centre is the mean energy of the middle 80% of its filled states, over all its element's atoms, and its marks are the means around their 10% and 90% points. Its count includes its share of the bonds, so a formally empty shell has one too.", "Energies are from the Fermi level, and states are counted down to −12 eV. A shell may have gaps between its marks, so its centre is a mean and needn't be a level. Weight in a distant band can pull a mark far out, and the centre too.", "Densities of states are of both spins, and are converged to about 5%, except beside narrow peaks and in dips. Those at the Fermi level are averaged over about 0.1 eV, so beside a steep edge they take in its tail."], "caution": "Some of these results are doubtful; see the notes after them.", "values": {"filled_shells": {"Ni 3d": {"electrons_per_atom": 9.2, "centre_eV": -1.53, "lower_mark_eV": -2.5, "upper_mark_eV": -0.7}}, "states_at_the_fermi_level_per_eV_per_atom": 0.5, "mean_states_per_eV_per_atom_in_ranges_from_the_fermi_level": {"−1.5 to 0 eV": 1.46, "−0.3 to 0 eV": 0.51, "0 to 0.3 eV": 0.44, "0 to 1.5 eV": 0.36}, "shares_at_the_fermi_level_percent": {"Ni 3d": 47, "the rest": 53}, "states_at_the_fermi_level_per_eV_per_atom_of_its_element": {"Ni 3d": 0.59}}, "structure": {"cell": {"a": 7.669, "c": 14.196}, "sites": [["Mg", "3a", 0, 0, 0], ["Mg", "6c", 0, 0, 0.2144], ["Mg", "18f", -0.0033, 0.243, 0.5921], ["Ni", "18f", 0.0343, 0.6106, 0.5666]], "relaxed_in": "r²SCAN", "starting_structure": "a guess, made by putting other elements into a known structure and scaling its cell"}, "ground_state": {"method": "r²SCAN", "program": "our DFT code", "energy_above_hull_meV_per_atom": 114, "magnetic_order": "none"}, "notes_on_the_results": {"notes": ["Within 1.5 eV of the Fermi level the density of states, per eV and atom and averaged over about 0.1 eV, is highest (2.93) at −1.05 eV. It stays above half of that from −2.28 to −0.83 eV, which reaches beyond those 1.5 eV. Within 1.5 eV of the Fermi level it is lowest (0.32) at +0.60 eV.", "The rest of the states lies in shells that aren't named, such as most elements' outer s, or in no orbital, as between the atoms. At the Fermi level it is so large that the named shells are a poor description. Most metals' empty p shells aren't projected on, so their neighbours' counts and shares take in part of that weight."]}, "run_times": {"this_property": ["Our DFT code, r²SCAN single point with density of states (15 atoms, 6×6×6 k-mesh, 11×11×11 k-mesh for the density of states): 26 s on 16 vCPUs (AMD EPYC)."]}}